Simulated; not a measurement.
{"series": "Paramagnetic pairs with S on a site of N in cubic BN, at the charge +1", "what_changes": "its partner (a small v is a vacancy)", "about": "These values are gathered from the members' own records, and the series may have further members that aren't given here. A pair of members is compared in the methods that have both. The methods disagree on it if two put it in opposite orders, each by more than any stated margin, and it's otherwise too close to tell if one is within that margin. Signs are counted likewise. A percentage is null where the mean size is within the margin. Agreement between methods doesn't show that they're right.", "quantities": [{"quantity": "the principal hyperfine coupling of ¹¹B, for the shell and along the axis where it's largest in HSE06, in MHz", "methods_and_checks": ["These are calculated by DFT in VASP, in HSE06, a dielectric-dependent PBE0, r²SCAN and PBEsol, all at HSE06's static structure, with no spin–orbit coupling. Even in the hybrids, a small isotropic part can be off by tens of per cent or more for that reason, as each record's tests on radicals show. Each cell has one k-point. For the same spin density a coupling goes as 1/S. Against measured couplings, HSE06's median error in size was 7% for nuclei other than transition-metal guests' own, which passed our check, and 39% for those, which missed it: d³ and d⁵ ions were too small, and the d⁷ and d⁸ ions of Co, Ni and Cu too large."], "members": [{"member": "C_B, S = 1/2", "HSE06": 11.5, "DD-PBE0": 11.5, "r²SCAN": 12.3, "PBEsol": 10.6}, {"member": "C_N, S = 1/2", "HSE06": 52.6, "DD-PBE0": 51.9, "r²SCAN": 49.1, "PBEsol": 38.5}, {"member": "H_i, S = 1/2", "note": "never the lowest charge", "HSE06": 142.0, "DD-PBE0": 140.0, "r²SCAN": 179.0, "PBEsol": 107.0}, {"member": "O_N, S = 1/2", "note": "never the lowest charge", "HSE06": 137.0, "DD-PBE0": 136.0, "r²SCAN": 178.0, "PBEsol": 97.2}, {"member": "v_B, S = 1/2", "note": "has opposed spins", "HSE06": -31.5}, {"member": "v_N, S = 1/2", "note": "perhaps not the lowest state", "HSE06": 150.0, "DD-PBE0": 150.0, "r²SCAN": 163.0, "PBEsol": 150.0}]}, {"quantity": "the principal hyperfine coupling of ¹⁴N, for the shell and along the axis where it's largest in HSE06, in MHz", "methods_and_checks": ["These are calculated by DFT in VASP, in HSE06, a dielectric-dependent PBE0, r²SCAN and PBEsol, all at HSE06's static structure, with no spin–orbit coupling. Even in the hybrids, a small isotropic part can be off by tens of per cent or more for that reason, as each record's tests on radicals show. Each cell has one k-point. For the same spin density a coupling goes as 1/S. Against measured couplings, HSE06's median error in size was 7% for nuclei other than transition-metal guests' own, which passed our check, and 39% for those, which missed it: d³ and d⁵ ions were too small, and the d⁷ and d⁸ ions of Co, Ni and Cu too large."], "members": [{"member": "C_B, S = 1/2", "HSE06": 6.8, "DD-PBE0": 6.99, "r²SCAN": 8.28, "PBEsol": 9.72}, {"member": "C_N, S = 1/2", "HSE06": 16.0, "DD-PBE0": 15.7, "r²SCAN": 17.2, "PBEsol": 11.8}, {"member": "H_i, S = 1/2", "note": "never the lowest charge", "HSE06": 74.1, "DD-PBE0": 73.3, "r²SCAN": 75.7, "PBEsol": 65.1}, {"member": "O_N, S = 1/2", "note": "never the lowest charge", "HSE06": 12.5, "DD-PBE0": 12.5, "r²SCAN": 13.2, "PBEsol": 14.2}, {"member": "v_B, S = 1/2", "note": "has opposed spins", "HSE06": 113.0}, {"member": "v_N, S = 1/2", "note": "perhaps not the lowest state", "HSE06": 13.0, "DD-PBE0": 12.9, "r²SCAN": 13.9, "PBEsol": 13.3}]}]}